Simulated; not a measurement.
{"material": "Cmcm NbB(111) on R-3m GeSb₂Te₄(0001)", "family": "metals on semiconductors and insulators", "design": {"substrate": "GeSb2Te4", "film": "NbB", "fit": 1}, "method": "One abrupt interface between two stoichiometric slabs in vacuum, at 0 K, with the film strained to the substrate. Indices are on the axes of each space group's standard setting. Each crystal was relaxed beforehand in r²SCAN+rVV10 in VASP. The learned potential PET-MAD ranked its faces and endings, and with D3 chose the arrangement, and but for magnetic metals and some other magnets set the film's thinning and inner displacements and each slab's far face, which DFT holds as they are. r²SCAN+rVV10 in our DFT code (PAW, 480 eV, dipole correction) relaxed up to 6 Å on each side of the interface, and the same atoms of each slab alone, for up to three pairs of endings. The values are those of the pair with the highest work of separation less the cost of its two cuts, which is the potential's less what the bare slabs gain in DFT. Band edges are those of the unstrained bulk crystals in HSE06, plus any spin–orbit shift, lined up by the atoms' potentials in each slab's middle, and followed to the interface along any field there. The spin–orbit shifts of GeSb₂Te₄ are HSE06's own, on that build. They're how far the whole zone's edges move, against the mean potential, when the coupling is turned on.", "check_against_measurements": {"summary": "The barriers were compared with published measurements on 249 pairs, whatever face was measured and with a pair's two barriers related by its measured gap, and were 0.45 eV off for electrons and 0.53 for holes (root mean square), with the largest misses on wide gaps. Their differences between two substrates under one metal beat predicting none, though for electrons only narrowly without the gaps of over 5 eV, but those between two metals on one substrate didn't: they were 0.44 eV off against 0.38, though 70% of those measured at 0.2 eV or more had the right sign. The works were compared with those of 62 pairs, mostly from liquid drops on ceramics or glass and then raised by 28% (the median by which the solid metals' calculated surface energies exceed their liquids' measured surface tensions), and were 0.76 J/m² too high on average, most of all on nitrides, SiC and diamond, and their differences were worse than predicting none (1.04 against 0.54 J/m²). The dipole is unchecked. Where two metals' barriers were calculated to differ by 0.65 eV or more, the measured difference was typically a third of that, so a ranking of metals is the calculation's, and may not hold in real contacts. The 25 electron barriers that were calculated at 0.6 eV or less, with 1.5 eV or more for holes, were 0.5 eV too low on average. About a fifth of the library was added after this comparison: most of its magnets, ordered alloys and semimetals, every crystal of over 24 atoms, and those with Pr, Nd or a noble gas. Eleven electron barriers with those metals, seven of them Cr's, were then 0.77 eV off, or 0.43 without Cr on BN, which was 2.2 eV too low. Three more were stopped unfinished.", "properties": {"electron barrier": {"bar": "missed, with an error in a change of substrate of 0.63 eV, against a bar of 0.40 and 1.31 for predicting no change", "least_change_taken_as_resolved": "0.65 eV"}, "hole barrier": {"bar": "missed, with an error in a change of substrate of 0.80 eV, against a bar of 0.40 and 1.71 for predicting no change", "least_change_taken_as_resolved": "0.8 eV"}}, "failed": {"a barrier's change between two metals on one substrate": "an error of 0.44 eV, against a bar of 0.40 and 0.38 for predicting no change", "work of separation": "an error in a change of 1.04 J/m², against a bar of 0.45 and 0.54 for predicting no change"}}, "known_limit": "Against measurements of liquid metals on crystals with a gap, this method's works of separation did worse than predicting no change. They are those of ideal, clean faces, and can be many times the measured ones, above all on diamond, SiC and nitrides. Our DFT code often warns that a k-mesh, which is shifted off Γ, lacks the crystal's symmetry. For 107 bulk crystals with that warning, the HSE06 gaps were within 0.1 eV of VASP's. Its effect on the slabs is untested.", "warnings": ["GeSb₂Te₄ is a small ordered cell, which stands for a crystal whose mixed atoms are usually disordered. Its gap and band edges may differ from a random one's by a few tenths of an eV.", "Nothing tests how far the two crystals would react in time, or whether this interface could be grown. Other faces, endings or oxygen contents can give very different values."], "caution": "Some of these results are doubtful; see the notes after them.", "substrate": {"formula": "GeSb2Te4", "space_group": "R-3m", "lattice_lengths_A": [4.26, 4.26, 41.25], "face": "(0001)", "cells_in_the_ending": 1, "outer_planes_before_relaxing": "Te, Sb at 1.7 Å", "on_the_relaxed_bare_face": "each element's outermost atom lies at a depth of 0.0 Å for Te, 1.7 Å for Sb and 5.4 Å for Ge", "hse06_gap_eV": 0.12, "r2scan_rvv10_gap_without_spin_orbit_coupling_eV": 0.31, "spin_orbit_coupling_included": true, "bare_ionisation_energy_eV": 4.59, "bare_electron_affinity_eV": 4.46}, "film": {"formula": "NbB", "space_group": "Cmcm", "lattice_lengths_A": [3.292, 8.725, 3.164], "face": "(111)", "cells_in_the_ending": 1, "outer_planes_before_relaxing": "NbB, NbB at 0.7 Å, NbB at 2.3 Å, NbB at 3.0 Å", "on_the_relaxed_bare_face": "each element's outermost atom lies at a depth of 0.0 Å for B and 0.1 Å for Nb", "note": "The lattice lengths are the unstrained crystal's, and the bare levels the strained film's.", "bare_work_function_eV": 4.27}, "fit": "6 cells of NbB(111) on 8 of GeSb₂Te₄(0001), with [3-1-2] along [10-10], in 125.7 Å² and 256 atoms; the film is strained by +2.0% and −0.2% in the plane and −0.2% along its normal", "values": {"electron_barrier_eV": -0.09, "hole_barrier_eV": 0.22, "work_of_separation_J_per_m2": 1.47, "shortest_distance_across_A": 2.27, "interface_dipole_eV": -0.1}, "standard_errors": {"electron_barrier_eV": 0.09, "hole_barrier_eV": 0.09, "interface_dipole_eV": 0.09}, "definitions": {"electron_barrier_eV": "The substrate's conduction edge less the Fermi level.", "hole_barrier_eV": "The Fermi level less the substrate's valence edge.", "work_of_separation_J_per_m2": "The energy to part the interface into two relaxed slabs, with the film still strained.", "shortest_distance_across_A": "The shortest distance between an atom of the substrate and one of the film.", "interface_dipole_eV": "How far joining raises the film's levels against the substrate's, from where a common vacuum level puts them.", "standard_errors": "Rough allowances for tied endings, a field in a slab, charge in r²SCAN's bands or a semimetal's gap on the k-mesh. They aren't statistical, and leave out the method's own error."}, "search": ["the learned potential PET-MAD, with D3's dispersion, relaxed 32 placings, and has a work of separation of 1.64 J/m² for this one", "GeSb₂Te₄ ends, before relaxing and in one cell of its face, in Te, Sb at 1.7 Å", "NbB ends, before relaxing and in one cell of its face, in NbB, NbB at 0.7 Å, NbB at 2.3 Å, NbB at 3.0 Å"], "other_endings": [], "bonding": "shortest distance across 2.27 Å (B–Te, the film's atom first); contacts within 1.17 times their covalent radii and 0.7 Å of both atoms' shortest: B–Te 3.2 per nm² at 2.27–2.46 Å, Nb–Te 12.7 per nm² at 2.77–3.06 Å, Nb–Sb 1.6 per nm² at 2.87–3.31 Å", "structure": {"cell_A": [[0.0, 7.378, 0.0], [-17.039, 0.0, 0.0], [0.0, 0.0, 51.84]], "symbols": "Te Sb Te Ge Te Sb Te Te Sb Te Ge Te Sb Te Te Sb Te Ge Te Sb Te Te Sb Te Ge Te Sb Te Te Sb Te Ge Te Sb Te Te Sb Te Ge Te Sb Te Te Sb Te Ge Te Sb Te Te Sb Te Ge Te Sb Te Te Sb Te Ge Te Sb Te Te Sb Te Ge Te Sb Te Te Sb Te Ge Te Sb Te Te Sb Te Ge Te Sb Te Te Sb Te Ge Te Sb Te Te Sb Te Ge Te Sb Te Te Sb Te Ge Te Sb Te Te Sb Te Ge Te Sb Te B Nb Nb B B Nb Nb B B Nb Nb B B Nb Nb B B Nb Nb B B Nb Nb B B Nb Nb B B Nb Nb B B Nb Nb B B Nb Nb B B Nb Nb B B Nb Nb B B Nb Nb B B Nb Nb B B Nb Nb B B Nb Nb B B Nb Nb B B Nb Nb B B Nb Nb B B Nb Nb B B Nb Nb B B Nb Nb B B Nb Nb B B Nb Nb B B Nb Nb B B Nb Nb B B Nb Nb B B Nb Nb B B Nb Nb B B Nb Nb B B Nb Nb B B Nb Nb B B Nb Nb B B Nb Nb B B Nb Nb B B Nb Nb B", "substrate_atoms": 112, "positions_from_the_learned_potential_A": [[-12.78, 2.46, 6.61], [-10.64, 1.23, 8.31], [-12.78, 0.0, 10.32], [-12.78, 2.46, 11.97], [-10.65, 1.23, 13.66], [-10.65, 3.69, 15.67], [-12.78, 2.46, 17.37], [-10.65, 1.23, 20.33], [-12.78, 0.0, 22.03], [-12.78, 2.46, 24.04], [-10.65, 1.23, 25.72], [-10.7, 3.81, 27.37], [-12.89, 1.91, 29.47], [-10.34, 1.04, 31.73], [-14.91, 6.15, 6.61], [-12.77, 4.92, 8.31], [-14.91, 3.69, 10.32], [-14.91, 6.15, 11.97], [-12.78, 4.92, 13.66], [-12.78, 7.38, 15.67], [-14.91, 6.15, 17.37], [-12.78, 4.92, 20.33], [-14.91, 3.69, 22.03], [-14.91, 6.15, 24.04], [-12.78, 4.92, 25.72], [-12.76, 0.09, 27.18], [-13.81, 6.59, 29.83], [-12.94, 4.38, 31.78], [-8.52, 2.46, 6.61], [-6.38, 1.23, 8.31], [-8.52, 0.0, 10.32], [-8.52, 2.46, 11.97], [-6.39, 1.23, 13.66], [-6.39, 3.69, 15.67], [-8.52, 2.46, 17.37], [-6.39, 1.23, 20.33], [-8.52, 0.0, 22.03], [-8.52, 2.46, 24.04], [-6.39, 1.23, 25.72], [-6.47, 3.67, 27.53], [-8.61, 2.3, 29.23], [-6.55, 1.22, 31.1], [-10.65, 6.15, 6.61], [-8.51, 4.92, 8.31], [-10.65, 3.69, 10.32], [-10.65, 6.15, 11.97], [-8.52, 4.92, 13.66], [-8.52, 7.38, 15.67], [-10.65, 6.15, 17.37], [-8.52, 4.92, 20.33], [-10.65, 3.69, 22.03], [-10.65, 6.15, 24.04], [-8.52, 4.92, 25.72], [-8.51, 0.08, 27.34], [-10.9, 6.08, 29.29], [-8.84, 4.84, 31.21], [-4.26, 2.46, 6.61], [-2.12, 1.23, 8.31], [-4.26, 0.0, 10.32], [-4.26, 2.46, 11.97], [-2.13, 1.23, 13.66], [-2.13, 3.69, 15.67], [-4.26, 2.46, 17.37], [-2.13, 1.23, 20.33], [-4.26, 0.0, 22.03], [-4.26, 2.46, 24.04], [-2.13, 1.23, 25.72], [-2.06, 3.73, 27.54], [-4.33, 2.2, 29.51], [-2.51, 1.0, 31.57], [-6.39, 6.15, 6.61], [-4.25, 4.92, 8.31], [-6.39, 3.69, 10.32], [-6.39, 6.15, 11.97], [-4.26, 4.92, 13.66], [-4.26, 7.38, 15.67], [-6.39, 6.15, 17.37], [-4.26, 4.92, 20.33], [-6.39, 3.69, 22.03], [-6.39, 6.15, 24.04], [-4.26, 4.92, 25.72], [-4.27, 0.01, 27.61], [-6.56, 5.9, 29.6], [-4.94, 4.59, 31.74], [-17.04, 2.46, 6.61], [-14.9, 1.23, 8.31], [-17.04, 0.0, 10.32], [-17.04, 2.46, 11.97], [-14.91, 1.23, 13.66], [-14.91, 3.69, 15.67], [-17.04, 2.46, 17.37], [-14.91, 1.23, 20.33], [-17.04, 0.0, 22.03], [-17.04, 2.46, 24.04], [-14.91, 1.23, 25.72], [-14.87, 3.61, 27.56], [-17.03, 2.4, 29.08], [-15.78, 0.94, 31.77], [-2.13, 6.15, 6.61], [-17.03, 4.92, 8.31], [-2.13, 3.69, 10.32], [-2.13, 6.15, 11.97], [-0.0, 4.92, 13.66], [-0.0, 7.38, 15.67], [-2.13, 6.15, 17.37], [-0.0, 4.92, 20.33], [-2.13, 3.69, 22.03], [-2.13, 6.15, 24.04], [-0.0, 4.92, 25.72], [-17.01, 7.28, 27.62], [-1.87, 5.9, 29.73], [-16.88, 4.64, 31.55], [-13.5, 3.76, 45.23], [-9.74, 5.25, 45.13], [-12.61, 5.99, 44.63], [-11.77, 3.69, 44.61], [-14.46, 6.07, 43.14], [-13.63, 3.77, 42.92], [-10.76, 4.56, 42.52], [-12.76, 5.95, 42.3], [-12.62, 4.64, 40.93], [-14.63, 6.04, 40.74], [-11.77, 6.82, 40.29], [-10.92, 4.54, 40.1], [-13.64, 6.9, 38.74], [-12.8, 4.62, 38.55], [-9.94, 5.4, 38.09], [-11.95, 6.8, 37.91], [-11.81, 5.49, 36.55], [-13.81, 6.88, 36.32], [-13.78, 3.97, 35.93], [-10.09, 5.38, 35.7], [-12.84, 0.34, 34.29], [-11.96, 5.4, 34.22], [-11.97, 2.47, 33.71], [-14.02, 3.89, 33.69], [-16.34, 0.07, 45.23], [-12.58, 1.56, 45.13], [-15.45, 2.3, 44.63], [-14.61, 7.38, 44.61], [-0.26, 2.38, 43.14], [-16.47, 0.08, 42.92], [-13.6, 0.87, 42.52], [-15.6, 2.26, 42.3], [-15.46, 0.95, 40.93], [-0.43, 2.35, 40.74], [-14.61, 3.13, 40.29], [-13.76, 0.85, 40.1], [-16.48, 3.21, 38.74], [-15.64, 0.93, 38.55], [-12.78, 1.7, 38.1], [-14.79, 3.11, 37.91], [-14.65, 1.79, 36.56], [-16.65, 3.19, 36.32], [-16.62, 0.29, 35.9], [-12.94, 1.68, 35.71], [-15.65, 4.04, 34.33], [-14.79, 1.72, 34.23], [-14.85, 6.16, 33.58], [-16.85, 0.23, 33.65], [-2.14, 3.76, 45.23], [-15.42, 5.25, 45.13], [-1.25, 5.99, 44.63], [-0.41, 3.69, 44.61], [-3.1, 6.07, 43.14], [-2.27, 3.77, 42.92], [-16.44, 4.56, 42.52], [-1.4, 5.95, 42.3], [-1.26, 4.64, 40.93], [-3.27, 6.04, 40.74], [-0.41, 6.82, 40.29], [-16.6, 4.54, 40.1], [-2.28, 6.9, 38.74], [-1.44, 4.62, 38.55], [-15.63, 5.39, 38.08], [-0.59, 6.8, 37.9], [-0.45, 5.48, 36.52], [-2.45, 6.9, 36.32], [-2.41, 3.98, 35.93], [-15.79, 5.37, 35.67], [-1.44, 0.36, 34.32], [-0.65, 5.41, 34.15], [-0.65, 2.52, 33.56], [-2.6, 4.0, 33.67], [-4.98, 0.07, 45.23], [-1.22, 1.56, 45.13], [-4.09, 2.3, 44.63], [-3.25, 7.38, 44.61], [-5.94, 2.38, 43.14], [-5.11, 0.08, 42.92], [-2.24, 0.87, 42.52], [-4.24, 2.26, 42.3], [-4.1, 0.95, 40.93], [-6.11, 2.35, 40.74], [-3.25, 3.13, 40.29], [-2.4, 0.85, 40.1], [-5.12, 3.21, 38.74], [-4.28, 0.93, 38.55], [-1.42, 1.7, 38.08], [-3.43, 3.11, 37.91], [-3.29, 1.8, 36.52], [-5.29, 3.21, 36.32], [-5.26, 0.3, 35.92], [-1.58, 1.7, 35.67], [-4.24, 4.07, 34.38], [-3.46, 1.77, 34.15], [-3.46, 6.23, 33.64], [-5.43, 0.31, 33.65], [-7.82, 3.76, 45.23], [-4.06, 5.25, 45.13], [-6.93, 5.99, 44.63], [-6.09, 3.69, 44.61], [-8.78, 6.07, 43.14], [-7.95, 3.77, 42.92], [-5.08, 4.56, 42.52], [-7.08, 5.95, 42.3], [-6.94, 4.64, 40.93], [-8.95, 6.04, 40.74], [-6.09, 6.82, 40.29], [-5.24, 4.54, 40.1], [-7.96, 6.9, 38.74], [-7.12, 4.62, 38.55], [-4.27, 5.4, 38.09], [-6.27, 6.8, 37.9], [-6.13, 5.49, 36.52], [-8.13, 6.9, 36.32], [-8.09, 3.98, 35.91], [-4.42, 5.4, 35.7], [-7.11, 0.39, 34.3], [-6.28, 5.45, 34.15], [-6.28, 2.54, 33.64], [-8.27, 3.97, 33.58], [-10.66, 0.07, 45.23], [-6.9, 1.56, 45.13], [-9.77, 2.3, 44.63], [-8.93, 7.38, 44.61], [-11.62, 2.38, 43.14], [-10.79, 0.08, 42.92], [-7.92, 0.87, 42.52], [-9.92, 2.26, 42.3], [-9.78, 0.95, 40.93], [-11.79, 2.35, 40.74], [-8.93, 3.13, 40.29], [-8.08, 0.85, 40.1], [-10.8, 3.21, 38.74], [-9.96, 0.93, 38.55], [-7.1, 1.71, 38.09], [-9.1, 3.11, 37.9], [-8.96, 1.8, 36.54], [-10.96, 3.19, 36.32], [-10.93, 0.28, 35.92], [-7.25, 1.71, 35.7], [-9.96, 4.07, 34.29], [-9.09, 1.76, 34.19], [-9.15, 6.23, 33.66], [-11.2, 0.2, 33.66]], "relaxed_positions_A": [[-12.78, 2.46, 6.61], [-10.64, 1.23, 8.31], [-12.78, 0.0, 10.32], [-12.78, 2.46, 11.97], [-10.65, 1.23, 13.66], [-10.65, 3.69, 15.67], [-12.78, 2.46, 17.37], [-10.65, 1.23, 20.33], [-12.78, 0.0, 22.03], [-12.78, 2.46, 24.04], [-10.65, 1.23, 25.72], [-10.67, 3.73, 27.28], [-12.54, 1.49, 29.67], [-10.17, 0.98, 31.87], [-14.91, 6.15, 6.61], [-12.77, 4.92, 8.31], [-14.91, 3.69, 10.32], [-14.91, 6.15, 11.97], [-12.78, 4.92, 13.66], [-12.78, 7.38, 15.67], [-14.91, 6.15, 17.37], [-12.78, 4.92, 20.33], [-14.91, 3.69, 22.03], [-14.91, 6.15, 24.04], [-12.78, 4.92, 25.72], [-12.82, 0.04, 27.1], [-14.05, 6.37, 29.51], [-12.89, 4.52, 31.86], [-8.52, 2.46, 6.61], [-6.38, 1.23, 8.31], [-8.52, 0.0, 10.32], [-8.52, 2.46, 11.97], [-6.39, 1.23, 13.66], [-6.39, 3.69, 15.67], [-8.52, 2.46, 17.37], [-6.39, 1.23, 20.33], [-8.52, 0.0, 22.03], [-8.52, 2.46, 24.04], [-6.39, 1.23, 25.72], [-6.41, 3.71, 27.45], [-8.64, 2.28, 29.21], [-6.49, 1.26, 31.03], [-10.65, 6.15, 6.61], [-8.51, 4.92, 8.31], [-10.65, 3.69, 10.32], [-10.65, 6.15, 11.97], [-8.52, 4.92, 13.66], [-8.52, 7.38, 15.67], [-10.65, 6.15, 17.37], [-8.52, 4.92, 20.33], [-10.65, 3.69, 22.03], [-10.65, 6.15, 24.04], [-8.52, 4.92, 25.72], [-8.53, 0.05, 27.37], [-11.14, 6.3, 29.36], [-8.89, 4.73, 31.38], [-4.26, 2.46, 6.61], [-2.12, 1.23, 8.31], [-4.26, 0.0, 10.32], [-4.26, 2.46, 11.97], [-2.13, 1.23, 13.66], [-2.13, 3.69, 15.67], [-4.26, 2.46, 17.37], [-2.13, 1.23, 20.33], [-4.26, 0.0, 22.03], [-4.26, 2.46, 24.04], [-2.13, 1.23, 25.72], [-2.12, 3.76, 27.44], [-4.33, 2.29, 29.24], [-2.34, 1.42, 31.52], [-6.39, 6.15, 6.61], [-4.25, 4.92, 8.31], [-6.39, 3.69, 10.32], [-6.39, 6.15, 11.97], [-4.26, 4.92, 13.66], [-4.26, 7.38, 15.67], [-6.39, 6.15, 17.37], [-4.26, 4.92, 20.33], [-6.39, 3.69, 22.03], [-6.39, 6.15, 24.04], [-4.26, 4.92, 25.72], [-4.28, 0.01, 27.52], [-6.71, 5.89, 29.88], [-5.05, 4.51, 31.85], [-17.04, 2.46, 6.61], [-14.9, 1.23, 8.31], [-17.04, 0.0, 10.32], [-17.04, 2.46, 11.97], [-14.91, 1.23, 13.66], [-14.91, 3.69, 15.67], [-17.04, 2.46, 17.37], [-14.91, 1.23, 20.33], [-17.04, 0.0, 22.03], [-17.04, 2.46, 24.04], [-14.91, 1.23, 25.72], [-14.9, 3.67, 27.4], [-17.07, 2.46, 28.89], [-15.7, 0.92, 31.84], [-2.13, 6.15, 6.61], [-17.03, 4.92, 8.31], [-2.13, 3.69, 10.32], [-2.13, 6.15, 11.97], [0.0, 4.92, 13.66], [0.0, 7.38, 15.67], [-2.13, 6.15, 17.37], [0.0, 4.92, 20.33], [-2.13, 3.69, 22.03], [-2.13, 6.15, 24.04], [0.0, 4.92, 25.72], [-17.03, 7.4, 27.45], [-2.02, 5.9, 31.23], [-16.57, 4.59, 31.71], [-13.42, 3.72, 45.32], [-9.67, 5.2, 45.21], [-12.53, 5.94, 44.72], [-11.69, 3.64, 44.69], [-14.39, 6.02, 43.23], [-13.55, 3.73, 43.01], [-10.68, 4.51, 42.6], [-12.69, 5.91, 42.39], [-12.55, 4.6, 41.02], [-14.55, 6.0, 40.83], [-11.69, 6.77, 40.38], [-10.85, 4.49, 40.19], [-13.57, 6.86, 38.82], [-12.73, 4.58, 38.64], [-9.86, 5.36, 38.19], [-11.88, 6.76, 38.0], [-11.74, 5.46, 36.65], [-13.75, 6.84, 36.42], [-13.71, 3.94, 36.01], [-10.04, 5.36, 35.8], [-12.79, 0.34, 34.38], [-11.92, 5.41, 34.32], [-11.92, 2.47, 33.75], [-13.94, 3.86, 33.77], [-16.26, 0.03, 45.32], [-12.51, 1.51, 45.21], [-15.37, 2.25, 44.72], [-14.53, 7.33, 44.69], [-0.19, 2.33, 43.23], [-16.39, 0.04, 43.01], [-13.52, 0.82, 42.6], [-15.53, 2.22, 42.39], [-15.39, 0.91, 41.02], [-0.35, 2.31, 40.83], [-14.53, 3.09, 40.38], [-13.69, 0.8, 40.19], [-16.41, 3.17, 38.82], [-15.57, 0.89, 38.64], [-12.71, 1.67, 38.19], [-14.72, 3.07, 37.99], [-14.58, 1.76, 36.65], [-16.59, 3.17, 36.41], [-16.56, 0.25, 35.97], [-12.87, 1.66, 35.81], [-15.59, 3.99, 34.44], [-14.73, 1.7, 34.32], [-14.79, 6.13, 33.67], [-16.79, 0.21, 33.72], [-2.06, 3.72, 45.32], [-15.35, 5.2, 45.21], [-1.17, 5.94, 44.72], [-0.33, 3.64, 44.69], [-3.03, 6.02, 43.23], [-2.19, 3.73, 43.01], [-16.36, 4.51, 42.6], [-1.33, 5.91, 42.39], [-1.19, 4.6, 41.02], [-3.19, 6.0, 40.83], [-0.33, 6.77, 40.38], [-16.53, 4.49, 40.19], [-2.21, 6.86, 38.82], [-1.37, 4.58, 38.64], [-15.55, 5.36, 38.17], [-0.52, 6.76, 37.98], [-0.39, 5.44, 36.59], [-2.39, 6.85, 36.41], [-2.35, 3.94, 36.01], [-15.73, 5.35, 35.75], [-1.4, 0.35, 34.39], [-0.62, 5.42, 34.19], [-0.56, 2.5, 33.65], [-2.53, 3.92, 33.78], [-4.9, 0.03, 45.32], [-1.15, 1.51, 45.21], [-4.01, 2.25, 44.72], [-3.17, 7.33, 44.69], [-5.87, 2.33, 43.23], [-5.03, 0.04, 43.01], [-2.16, 0.82, 42.6], [-4.17, 2.22, 42.39], [-4.03, 0.91, 41.02], [-6.03, 2.31, 40.83], [-3.17, 3.09, 40.38], [-2.33, 0.8, 40.19], [-5.05, 3.17, 38.82], [-4.21, 0.89, 38.64], [-1.35, 1.67, 38.17], [-3.36, 3.07, 37.99], [-3.22, 1.76, 36.61], [-5.22, 3.16, 36.41], [-5.2, 0.27, 36.01], [-1.52, 1.66, 35.77], [-4.19, 4.01, 34.44], [-3.4, 1.71, 34.22], [-3.42, 6.16, 33.73], [-5.4, 0.27, 33.74], [-7.74, 3.72, 45.32], [-3.99, 5.2, 45.21], [-6.85, 5.94, 44.72], [-6.01, 3.64, 44.69], [-8.71, 6.02, 43.23], [-7.87, 3.73, 43.01], [-5.0, 4.51, 42.6], [-7.01, 5.91, 42.39], [-6.87, 4.6, 41.02], [-8.87, 6.0, 40.83], [-6.01, 6.77, 40.38], [-5.17, 4.49, 40.19], [-7.89, 6.86, 38.82], [-7.05, 4.58, 38.64], [-4.19, 5.36, 38.18], [-6.19, 6.76, 37.99], [-6.06, 5.46, 36.62], [-8.06, 6.86, 36.43], [-8.04, 3.96, 35.97], [-4.37, 5.35, 35.78], [-7.09, 0.33, 34.36], [-6.24, 5.45, 34.27], [-6.25, 2.47, 33.71], [-8.29, 3.97, 33.64], [-10.58, 0.03, 45.32], [-6.83, 1.51, 45.21], [-9.69, 2.25, 44.72], [-8.85, 7.33, 44.69], [-11.55, 2.33, 43.23], [-10.71, 0.04, 43.01], [-7.84, 0.82, 42.6], [-9.85, 2.22, 42.39], [-9.71, 0.91, 41.02], [-11.71, 2.31, 40.83], [-8.85, 3.09, 40.38], [-8.01, 0.8, 40.19], [-10.73, 3.17, 38.82], [-9.89, 0.89, 38.64], [-7.03, 1.68, 38.19], [-9.02, 3.08, 37.99], [-8.9, 1.77, 36.64], [-10.9, 3.17, 36.43], [-10.88, 0.26, 36.01], [-7.19, 1.68, 35.79], [-9.94, 4.05, 34.4], [-9.06, 1.75, 34.31], [-9.11, 6.23, 33.77], [-11.15, 0.19, 33.77]], "largest_force_eV_per_A": 0.065}, "notes_on_the_results": {"warnings": ["Spin–orbit coupling may close or invert GeSb₂Te₄'s gap, so its edges may be out by a few tenths of an eV.", "A negative barrier's size isn't reliable, since the edges were corrected after the charge had settled, and the k-mesh misses the band's extremum. It means that there is little or no barrier, and that the other is about the gap.", "The joined cell has rearranged, moving an atom of Sb in GeSb₂Te₄ by 1.8 Å, and another search could end elsewhere.", "The crystals have begun to react or mix, and the values include that. These atoms have lost at least half of their shortest bonds to their own crystal, and are bonded to the other: 1 Sb of GeSb₂Te₄ (from Te to Nb).", "The comparison with measurements had no search of the whole zone, and took every spin–orbit shift from r²SCAN, so it doesn't test how the edges of GeSb₂Te₄ are found here."]}, "run_times": ["structure search with the learned potential PET-MAD and D3 (256 atoms): 331 s on 16 vCPUs (AMD EPYC).", "r²SCAN+rVV10 potentials and edges of a bulk crystal in our DFT code (7 atoms): 18 s on 16 vCPUs (Intel Xeon).", "HSE06 band edges of a bulk crystal in our DFT code (7 atoms): 31 s on 16 vCPUs (AMD EPYC).", "r²SCAN+rVV10 relaxation of a slab in our DFT code, 3 runs (112 to 256 atoms): 223 to 2,711 s each on 16 vCPUs (Intel Xeon).", "r²SCAN+rVV10 single point of a slab in our DFT code (256 atoms): 581 s on 60 vCPUs (Intel Xeon).", "r²SCAN+rVV10 single point of a slab in our DFT code, 2 runs (112 to 144 atoms): 54 to 145 s each on 16 vCPUs (AMD EPYC, Intel Xeon).", "HSE06 band edges of GeSb₂Te₄, at listed points and over the zone, in our DFT code (7 atoms): 35 s on 16 vCPUs (Intel Xeon).", "HSE06 band edges of GeSb₂Te₄ over the zone, without and with spin–orbit coupling, each started from r²SCAN, in our DFT code (7 atoms): 131 s on 16 vCPUs (Intel Xeon)."]}